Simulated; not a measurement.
{"formula": "Na2PH", "space_group": "Cmcm", "property": "effective masses", "method": {"name": "r²SCAN without spin–orbit coupling or phonons, as the bare bands' conductivity masses, averaged over each edge's carriers at 300 K", "program": "The DFT code and BoltzTraP2 26.3.1", "known_error": "In our tests against HSE06 with spin–orbit coupling, r²SCAN's mean masses were 8% off for the electrons of 12 semiconductors and 13% off for the holes of nine, which were mostly too light."}, "notes": ["A carrier's mass is the harmonic mean over directions.", "The distance to the next band is the least at one k-point, among the states within 0.1 eV of the edge.", "The remaining notes are on the crystal's structure and ground state.", "The gap in r²SCAN is typically 20 to 30% too narrow, by our tests."], "structure": {"cell": {"a": 7.079, "b": 6.43, "c": 7.067}, "sites": [["Na", "8e", 0.247, 0, 0], ["P", "4c", 0, 0.2458, 0.25], ["H", "4c", 0, 0.4697, 0.25]], "relaxed_in": "r²SCAN", "starting_structure": "a guess, made by putting other elements into another crystal's structure, and relaxing or resizing it with learned potentials"}, "values": {"electron_mass_mₑ": 0.34, "electron_masses_by_direction_mₑ": {"along a": 0.27, "along c": 0.28, "along b": 0.59}, "electron_density_of_states_mass_mₑ": 0.38, "effective_density_of_conduction_states_at_300_K_per_cm3": 5.9e+18, "conduction_bottom_at": "Γ", "distance_to_the_next_conduction_band_eV": 0.25, "hole_mass_mₑ": 1.6, "hole_masses_by_direction_mₑ": {"along b": 1.5, "along a": 1.6, "along c": 1.7}, "hole_density_of_states_mass_mₑ": 2.6, "effective_density_of_valence_states_at_300_K_per_cm3": 1.1e+20, "valence_top_at": "Γ", "distance_to_the_next_valence_band_eV": 0.0}, "ground_state": {"method": "r²SCAN", "program": "dft", "energy_above_hull_meV_per_atom": 0, "magnetic_order": "none"}, "run_times": {"this_property": ["r²SCAN single point with band energies, 2 runs (8 atoms, 72 k-points): 5 s (bands at 67 k-points) and 9 s (bands at 69 k-points) on 4 vCPUs (AMD EPYC).", "r²SCAN single point with band energies, 4 runs (8 atoms, 72 k-points): from 5 s (bands at 284 k-points) to 8 s (bands at 250 k-points) on 16 vCPUs (AMD EPYC), summing to 26 s.", "BoltzTraP2, band interpolation and Boltzmann transport (8 atoms, 5 bands, 638 irreducible k-points): 41 s on 4 vCPUs (AMD EPYC).", "Together these used 11 vCPU-minutes."]}}